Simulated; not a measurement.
{"formula": "Mn4Pt15Zn", "space_group": "P4/mmm", "property": "Bader charges", "method": {"name": "r²SCAN, with Bader's analysis of the density", "program": "our DFT code", "known_error": "In our tests on over 100 crystals, our DFT code's and VASP's mean charges of an element differed by 0.01 e in the median, and by about 0.3 e at most, in perchlorates, where our DFT code's match a calculation with all the electrons."}, "notes": ["Sites are numbered by element in the order of the structure's list, and are given only where an element's atoms differ by 0.05 e or more.", "A Bader charge is not an oxidation state: in a salt it's usually smaller, and in an alloy it also counts how the atoms share the space.", "Our own script averages the atoms' charges, and gives any maximum of the density on a bond between two like atoms of a non-metal or metalloid to those atoms.", "Electrons between the atoms, as in an electride, count as an atom's unless the density has a maximum there.", "The values leave out spin–orbit coupling.", "The remaining notes are on the crystal's structure and ground state.", "r²SCAN can give a metal moments that are too large, or that the real one lacks, and can choose the wrong order."], "values": {"mean_charges_e": {"Mn": 1.13, "Pt": -0.35, "Zn": 0.8}, "charges_of_unlike_sites_e": {"Pt1": -0.27, "Pt2": -0.37, "Pt3": -0.37, "Pt4": -0.38, "Pt5": -0.33, "Pt6": -0.37}, "mean_basin_volumes_Å3": {"Mn": 9.5, "Pt": 16.7, "Zn": 9.8}}, "structure": {"cell": {"a": 3.908, "c": 19.509}, "sites": [["Mn", "2g", 0, 0, 0.1989], ["Mn", "2g", 0, 0, 0.3999], ["Pt", "1c", 0.5, 0.5, 0], ["Pt", "2e", 0, 0.5, 0.5], ["Pt", "2h", 0.5, 0.5, 0.1994], ["Pt", "2h", 0.5, 0.5, 0.3998], ["Pt", "4i", 0, 0.5, 0.0994], ["Pt", "4i", 0, 0.5, 0.2996], ["Zn", "1a", 0, 0, 0]], "relaxed_in": "r²SCAN", "starting_structure": "a guess, made by putting other elements into another crystal's structure, and relaxing or resizing it with learned potentials"}, "ground_state": {"method": "r²SCAN", "program": "our DFT code", "energy_above_hull_meV_per_atom": 0, "magnetic_order": "ferromagnetic"}, "run_times": {"this_property": ["Our DFT code, r²SCAN single point with Bader charges (20 atoms, 784 k-points, spin-polarised): 4.4 min on 16 vCPUs (Intel Xeon)."]}}